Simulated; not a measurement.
{"material": "P6₃/mmc Ru(0001) on P4₂/mnm MgTa₂O₆(101)", "family": "metals on semiconductors and insulators", "design": {"substrate": "MgTa2O6", "film": "Ru", "fit": 1}, "method": "One abrupt interface between two stoichiometric slabs in vacuum, at 0 K, with the film strained to the substrate. Indices are on the axes of each space group's standard setting. Each crystal was relaxed beforehand in r²SCAN+rVV10 in VASP. The learned potential PET-MAD ranked its faces and endings, and with D3 chose the arrangement, and but for magnetic metals and some other magnets set the film's thinning and inner displacements and each slab's far face, which DFT holds as they are. r²SCAN+rVV10 in our DFT code (PAW, 480 eV, dipole correction) relaxed up to 6 Å on each side of the interface, and the same atoms of each slab alone, for up to three pairs of endings. The values are those of the pair with the highest work of separation less the cost of its two cuts, which is the potential's less what the bare slabs gain in DFT. Band edges are those of the unstrained bulk crystals in HSE06, plus any spin–orbit shift from r²SCAN in VASP, lined up by the atoms' potentials in each slab's middle, and followed to the interface along any field there.", "check_against_measurements": {"summary": "The barriers were compared with published measurements on 249 pairs, whatever face was measured and with a pair's two barriers related by its measured gap, and were 0.45 eV off for electrons and 0.53 for holes (root mean square), with the largest misses on wide gaps. Their differences between two substrates under one metal beat predicting none, though for electrons only narrowly without the gaps of over 5 eV, but those between two metals on one substrate didn't: they were 0.44 eV off against 0.38, though 70% of those measured at 0.2 eV or more had the right sign. The works were compared with those of 62 pairs, mostly from liquid drops on ceramics or glass and then raised by 28% (the median by which the solid metals' calculated surface energies exceed their liquids' measured surface tensions), and were 0.76 J/m² too high on average, most of all on nitrides, SiC and diamond, and their differences were worse than predicting none (1.04 against 0.54 J/m²). The dipole is unchecked. Where two metals' barriers were calculated to differ by 0.65 eV or more, the measured difference was typically a third of that, so a ranking of metals is the calculation's, and may not hold in real contacts. The 25 electron barriers that were calculated at 0.6 eV or less, with 1.5 eV or more for holes, were 0.5 eV too low on average. About a fifth of the library was added after this comparison: most of its magnets, ordered alloys and semimetals, every crystal of over 24 atoms, and those with Pr, Nd or a noble gas. Eleven electron barriers with those metals, seven of them Cr's, were then 0.77 eV off, or 0.43 without Cr on BN, which was 2.2 eV too low. Three more were stopped unfinished.", "properties": {"electron barrier": {"bar": "missed, with an error in a change of substrate of 0.63 eV, against a bar of 0.40 and 1.31 for predicting no change", "least_change_taken_as_resolved": "0.65 eV"}, "hole barrier": {"bar": "missed, with an error in a change of substrate of 0.80 eV, against a bar of 0.40 and 1.71 for predicting no change", "least_change_taken_as_resolved": "0.8 eV"}}, "failed": {"a barrier's change between two metals on one substrate": "an error of 0.44 eV, against a bar of 0.40 and 0.38 for predicting no change", "work of separation": "an error in a change of 1.04 J/m², against a bar of 0.45 and 0.54 for predicting no change"}}, "known_limit": "Against measurements of liquid metals on crystals with a gap, this method's works of separation did worse than predicting no change. They are those of ideal, clean faces, and can be many times the measured ones, above all on diamond, SiC and nitrides.", "warnings": ["Nothing tests how far the two crystals would react in time, or whether this interface could be grown. Other faces, endings or oxygen contents can give very different values."], "caution": "Some of these results are doubtful; see the notes after them.", "substrate": {"formula": "MgTa2O6", "space_group": "P4_2/mnm", "lattice_lengths_A": [4.706, 4.706, 9.176], "face": "(101)", "cells_in_the_ending": 1, "outer_planes_before_relaxing": "MgO₂, Ta₂O₄ at 1.5 Å, Ta₂O₄ at 2.9 Å (the cut goes through a plane of Mg₂O₄, and leaves it partly filled, with MgO₂)", "on_the_relaxed_bare_face": "each element's outermost atom lies at a depth of 0.0 Å for O, 0.4 Å for Mg and 1.5 Å for Ta", "hse06_gap_eV": 4.44, "r2scan_rvv10_gap_without_spin_orbit_coupling_eV": 3.41, "spin_orbit_coupling_included": true, "bare_ionisation_energy_eV": 7.89, "bare_electron_affinity_eV": 3.45}, "film": {"formula": "Ru", "space_group": "P6_3/mmc", "lattice_lengths_A": [2.699, 2.699, 4.267], "face": "(0001)", "cells_in_the_ending": 1, "outer_planes_before_relaxing": "Ru, Ru at 2.1 Å", "note": "The lattice lengths are the unstrained crystal's, and the bare levels the strained film's.", "bare_work_function_eV": 5.19}, "fit": "8 cells of Ru(0001) on 1 of MgTa₂O₆(101), with [1-100] along [010], in 48.5 Å² and 138 atoms; the film is strained by +0.7% and −4.5% in the plane and +1.1% along its normal", "values": {"electron_barrier_eV": 0.91, "hole_barrier_eV": 3.53, "work_of_separation_J_per_m2": 0.96, "shortest_distance_across_A": 2.06, "interface_dipole_eV": 0.83}, "standard_errors": {}, "definitions": {"electron_barrier_eV": "The substrate's conduction edge less the Fermi level.", "hole_barrier_eV": "The Fermi level less the substrate's valence edge.", "work_of_separation_J_per_m2": "The energy to part the interface into two relaxed slabs, with the film still strained.", "shortest_distance_across_A": "The shortest distance between an atom of the substrate and one of the film.", "interface_dipole_eV": "How far joining raises the film's levels against the substrate's, from where a common vacuum level puts them."}, "search": ["the learned potential PET-MAD, with D3's dispersion, relaxed 32 placings, and has a work of separation of 0.93 J/m² for this one", "MgTa₂O₆ ends, before relaxing and in one cell of its face, in MgO₂, Ta₂O₄ at 1.5 Å, Ta₂O₄ at 2.9 Å (the cut goes through a plane of Mg₂O₄, and leaves it partly filled, with MgO₂)", "Ru ends, before relaxing and in one cell of its face, in Ru, Ru at 2.1 Å"], "other_endings": [], "bonding": "shortest distance across 2.06 Å (Ru–O, the film's atom first); contacts within 1.17 times their covalent radii and 0.7 Å of both atoms' shortest: Ru–O 4.1 per nm² at 2.06–2.12 Å, Ru–Mg 4.1 per nm² at 2.76–2.88 Å", "structure": {"cell_A": [[4.706, 0.0, 0.0], [0.0, 10.312, 0.0], [0.0, 0.0, 48.0]], "symbols": "O Mg O O O Ta Ta O O O O Ta Ta O O O O Mg Mg O O O O Ta Ta O O O O Ta Ta O O O O Mg Mg O O O O Ta Ta O O O O Ta Ta O O O O Mg Mg O O O O Ta Ta O O O O Ta Ta O O O O Mg Mg O O O O Ta Ta O O O O Ta Ta O O O Mg O Ru Ru Ru Ru Ru Ru Ru Ru Ru Ru Ru Ru Ru Ru Ru Ru Ru Ru Ru Ru Ru Ru Ru Ru Ru Ru Ru Ru Ru Ru Ru Ru Ru Ru Ru Ru Ru Ru Ru Ru Ru Ru Ru Ru Ru Ru Ru Ru", "substrate_atoms": 90, "positions_from_the_learned_potential_A": [[4.17, 10.28, 7.06], [0.15, 1.8, 7.47], [1.29, 3.39, 7.25], [3.35, 2.4, 8.63], [3.88, 7.61, 8.41], [4.54, 9.39, 8.61], [2.14, 4.16, 8.69], [1.37, 5.85, 8.69], [1.13, 0.64, 8.81], [3.34, 10.02, 9.9], [3.77, 4.89, 9.61], [0.02, 6.63, 9.88], [2.4, 1.44, 10.02], [1.37, 3.18, 10.11], [1.0, 8.35, 9.97], [3.75, 2.05, 11.31], [3.34, 7.14, 11.25], [4.66, 3.93, 11.39], [2.32, 8.99, 11.38], [0.97, 5.75, 11.44], [1.41, 0.57, 11.51], [3.24, 4.54, 12.67], [3.81, 9.69, 12.67], [0.0, 1.16, 12.76], [2.35, 6.31, 12.76], [1.4, 8.03, 12.95], [0.95, 2.88, 12.95], [3.3, 1.85, 13.98], [3.76, 7.01, 13.98], [0.0, 8.73, 14.17], [2.35, 3.57, 14.17], [1.46, 5.35, 14.26], [0.9, 0.2, 14.26], [3.76, 4.16, 15.45], [3.3, 9.31, 15.45], [0.0, 6.02, 15.56], [2.35, 0.86, 15.56], [0.95, 7.88, 15.67], [1.4, 2.72, 15.67], [3.25, 6.68, 16.85], [3.81, 1.53, 16.85], [0.0, 3.3, 16.95], [2.35, 8.46, 16.95], [1.4, 10.18, 17.14], [0.95, 5.02, 17.14], [3.3, 4.0, 18.17], [3.76, 9.16, 18.17], [0.0, 0.57, 18.36], [2.35, 5.72, 18.36], [1.46, 7.5, 18.45], [0.9, 2.34, 18.45], [3.76, 6.3, 19.63], [3.3, 1.15, 19.63], [0.0, 8.16, 19.75], [2.35, 3.01, 19.75], [0.95, 10.03, 19.86], [1.4, 4.87, 19.86], [3.25, 8.83, 21.04], [3.81, 3.67, 21.04], [0.0, 5.45, 21.14], [2.35, 0.3, 21.14], [1.4, 2.01, 21.32], [0.95, 7.17, 21.32], [3.3, 6.15, 22.36], [3.76, 0.99, 22.36], [4.71, 2.71, 22.54], [2.36, 7.86, 22.49], [1.46, 9.63, 22.64], [0.88, 4.49, 22.67], [3.74, 8.43, 23.82], [3.32, 3.29, 23.85], [4.68, 0.0, 23.87], [2.32, 5.11, 23.9], [0.98, 1.88, 24.07], [1.4, 6.98, 24.01], [3.35, 0.64, 25.28], [3.73, 5.81, 25.24], [0.04, 7.56, 25.27], [2.38, 2.38, 25.37], [1.46, 4.14, 25.68], [0.97, 9.32, 25.38], [3.47, 8.38, 26.57], [3.77, 3.15, 26.56], [4.58, 4.82, 26.62], [2.21, 9.94, 26.62], [1.59, 1.42, 26.9], [0.98, 6.62, 26.7], [3.66, 5.5, 28.11], [2.48, 7.17, 27.89], [1.6, 9.18, 28.19], [2.17, 0.28, 40.94], [1.35, 1.57, 38.85], [2.15, 0.28, 36.69], [1.34, 1.57, 34.55], [2.14, 0.27, 32.37], [1.34, 1.57, 30.29], [2.17, 2.86, 40.94], [1.35, 4.15, 38.85], [2.15, 2.86, 36.69], [1.34, 4.14, 34.55], [2.15, 2.85, 32.39], [1.32, 4.13, 30.3], [4.52, 1.57, 40.94], [3.7, 2.86, 38.85], [4.51, 1.57, 36.69], [3.69, 2.86, 34.55], [4.5, 1.57, 32.38], [3.69, 2.84, 30.3], [2.17, 5.43, 40.94], [1.35, 6.72, 38.85], [2.15, 5.43, 36.69], [1.34, 6.72, 34.55], [2.16, 5.43, 32.39], [1.3, 6.7, 30.36], [4.52, 4.15, 40.94], [3.7, 5.43, 38.85], [4.51, 4.14, 36.69], [3.69, 5.43, 34.55], [4.49, 4.16, 32.36], [3.68, 5.44, 30.22], [2.17, 8.01, 40.94], [1.35, 9.3, 38.85], [2.15, 8.01, 36.69], [1.34, 9.3, 34.55], [2.14, 8.02, 32.39], [1.34, 9.29, 30.25], [4.52, 6.72, 40.94], [3.7, 8.01, 38.85], [4.51, 6.72, 36.69], [3.69, 8.01, 34.56], [4.48, 6.71, 32.41], [3.69, 8.02, 30.36], [4.52, 9.3, 40.94], [3.7, 0.28, 38.85], [4.51, 9.3, 36.69], [3.69, 0.28, 34.55], [4.52, 9.3, 32.41], [3.69, 0.29, 30.32]], "relaxed_positions_A": [[4.17, 10.28, 7.06], [0.15, 1.8, 7.47], [1.29, 3.39, 7.25], [3.35, 2.4, 8.63], [3.88, 7.61, 8.41], [4.54, 9.39, 8.61], [2.14, 4.16, 8.69], [1.37, 5.85, 8.69], [1.13, 0.64, 8.81], [3.34, 10.02, 9.9], [3.77, 4.89, 9.61], [0.02, 6.63, 9.88], [2.4, 1.44, 10.02], [1.37, 3.18, 10.11], [1.0, 8.35, 9.97], [3.75, 2.05, 11.31], [3.34, 7.14, 11.25], [4.66, 3.93, 11.39], [2.32, 8.99, 11.38], [0.97, 5.75, 11.44], [1.41, 0.57, 11.51], [3.24, 4.54, 12.67], [3.81, 9.69, 12.67], [0.0, 1.16, 12.76], [2.35, 6.31, 12.76], [1.4, 8.03, 12.95], [0.95, 2.88, 12.95], [3.3, 1.85, 13.98], [3.76, 7.01, 13.98], [0.0, 8.73, 14.17], [2.35, 3.57, 14.17], [1.46, 5.35, 14.26], [0.9, 0.2, 14.26], [3.76, 4.16, 15.45], [3.3, 9.31, 15.45], [0.0, 6.02, 15.56], [2.35, 0.86, 15.56], [0.95, 7.88, 15.67], [1.4, 2.72, 15.67], [3.25, 6.68, 16.85], [3.81, 1.53, 16.85], [0.0, 3.3, 16.95], [2.35, 8.46, 16.95], [1.4, 10.18, 17.14], [0.95, 5.02, 17.14], [3.3, 4.0, 18.17], [3.76, 9.16, 18.17], [0.0, 0.57, 18.36], [2.35, 5.72, 18.36], [1.46, 7.5, 18.45], [0.9, 2.34, 18.45], [3.76, 6.3, 19.63], [3.3, 1.15, 19.63], [0.0, 8.16, 19.75], [2.35, 3.01, 19.75], [0.95, 10.03, 19.86], [1.4, 4.87, 19.86], [3.25, 8.83, 21.04], [3.81, 3.67, 21.04], [0.0, 5.45, 21.14], [2.35, 0.3, 21.14], [1.4, 2.01, 21.32], [0.95, 7.17, 21.32], [3.3, 6.15, 22.36], [3.76, 0.99, 22.36], [4.7, 2.72, 22.58], [2.36, 7.87, 22.52], [1.45, 9.64, 22.63], [0.89, 4.5, 22.65], [3.74, 8.44, 23.82], [3.32, 3.3, 23.84], [4.68, 0.02, 23.9], [2.32, 5.11, 23.93], [0.99, 1.89, 24.06], [1.39, 7.0, 24.01], [3.35, 0.68, 25.29], [3.76, 5.81, 25.27], [0.02, 7.56, 25.3], [2.38, 2.42, 25.42], [1.46, 4.15, 25.67], [0.98, 9.32, 25.39], [3.46, 8.39, 26.58], [3.77, 3.18, 26.56], [4.6, 4.84, 26.7], [2.21, 9.96, 26.62], [1.55, 1.44, 26.87], [0.99, 6.65, 26.7], [3.59, 5.52, 28.11], [2.45, 7.21, 27.92], [1.58, 9.24, 28.2], [2.17, 0.28, 40.95], [1.35, 1.57, 38.87], [2.15, 0.28, 36.7], [1.36, 1.57, 34.53], [2.15, 0.29, 32.37], [1.35, 1.58, 30.29], [2.17, 2.86, 40.95], [1.35, 4.15, 38.87], [2.15, 2.86, 36.7], [1.35, 4.15, 34.54], [2.15, 2.86, 32.36], [1.33, 4.15, 30.29], [4.52, 1.57, 40.95], [3.7, 2.86, 38.87], [4.5, 1.57, 36.7], [3.71, 2.86, 34.53], [4.51, 1.58, 32.36], [3.71, 2.85, 30.3], [2.17, 5.44, 40.95], [1.35, 6.73, 38.87], [2.15, 5.44, 36.7], [1.36, 6.73, 34.54], [2.16, 5.43, 32.4], [1.32, 6.72, 30.39], [4.52, 4.15, 40.95], [3.7, 5.44, 38.87], [4.5, 4.15, 36.7], [3.71, 5.43, 34.54], [4.51, 4.15, 32.37], [3.7, 5.45, 30.22], [2.17, 8.02, 40.95], [1.35, 9.31, 38.87], [2.15, 8.02, 36.7], [1.36, 9.31, 34.54], [2.15, 8.02, 32.4], [1.35, 9.3, 30.24], [4.52, 6.73, 40.95], [3.7, 8.02, 38.87], [4.5, 6.73, 36.7], [3.71, 8.02, 34.55], [4.49, 6.72, 32.42], [3.71, 8.01, 30.39], [4.52, 9.31, 40.95], [3.7, 0.28, 38.87], [4.5, 9.31, 36.7], [3.71, 0.29, 34.54], [4.51, 9.31, 32.42], [3.71, 0.3, 30.32]], "largest_force_eV_per_A": 0.059}, "notes_on_the_results": {"warnings": ["MgTa₂O₆'s bare levels, and so the dipole, are those of its partly filled plane, and may be far from a real surface's. So may the line-up, where the crystals hardly bond."]}, "run_times": ["structure search with the learned potential PET-MAD and D3 (138 atoms): 224 s on 16 vCPUs (AMD EPYC).", "r²SCAN+rVV10 potentials and edges of a bulk crystal in our DFT code (18 atoms): 7 s on 16 vCPUs (AMD EPYC).", "HSE06 band edges of a bulk crystal in our DFT code (18 atoms): 15 s on 16 vCPUs (Intel Xeon).", "r²SCAN+rVV10 relaxation of a slab in our DFT code, 3 runs (48 to 138 atoms): 81 to 479 s each on 16 vCPUs (Intel Xeon).", "r²SCAN+rVV10 single point of a slab in our DFT code (138 atoms): 244 s on 60 vCPUs (Intel Xeon).", "r²SCAN+rVV10 single point of a slab in our DFT code, 2 runs (48 to 90 atoms): 97 s each on 16 vCPUs (Intel Xeon)."]}